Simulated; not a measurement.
{"formula": "Li2Au", "space_group": "Pnma", "property": "orbital make-up of the electronic states", "method": {"name": "r²SCAN, with Löwdin's projections of the states", "program": "our DFT code", "known_error": "In our tests on 61 crystals, our DFT code and VASP agreed within 0.05 eV on a centre and 1 point on a share nine times in ten, but another choice of orbitals often changes a share by 10 to 60% of itself, and typically moves a centre by 0.1 eV, or by 0.3 for an early metal's d and 0.7 for a metal's p."}, "notes": ["Our DFT code projects the states on free atoms' orbitals, made orthogonal by Löwdin's method, and our own script averages over energy, so counts and shares are approximate.", "A shell's centre is the mean energy of the middle 80% of its filled states, over all its element's atoms, and its marks are the means around their 10% and 90% points. Its count includes its share of the bonds, so a formally empty shell has one too.", "Energies are from the Fermi level, and states are counted down to −12 eV. A shell may have gaps between its marks, so its centre is a mean and needn't be a level. Weight in a distant band can pull a mark far out, and the centre too.", "Densities of states are of both spins, and are converged to about 5%, except beside narrow peaks and in dips. Those at the Fermi level are averaged over about 0.1 eV, so beside a steep edge they take in its tail.", "These states are calculated without spin–orbit coupling, which would split Au 5d."], "caution": "Some of these results are doubtful; see the notes after them.", "structure": {"cell": {"a": 4.927, "b": 4.426, "c": 8.499}, "sites": [["Li", "4c", 0.1338, 0.25, 0.1644], ["Li", "4c", 0.178, 0.25, 0.5168], ["Au", "4c", 0.1918, 0.25, 0.8388]], "relaxed_in": "r²SCAN", "starting_structure": "a guess, made by putting other elements into another crystal's structure, and relaxing or resizing it with learned potentials"}, "values": {"filled_shells": {"Au 5d": {"electrons_per_atom": 9.8, "centre_eV": -4.62, "lower_mark_eV": -5.4, "upper_mark_eV": -3.6}}, "states_at_the_fermi_level_per_eV_per_atom": 0.29, "mean_states_per_eV_per_atom_in_ranges_from_the_fermi_level": {"−1.5 to 0 eV": 0.23, "−0.3 to 0 eV": 0.27, "0 to 0.3 eV": 0.28, "0 to 1.5 eV": 0.31}, "shares_at_the_fermi_level_percent": {"Au 5d": 5, "the rest": 95}, "states_at_the_fermi_level_per_eV_per_atom_of_its_element": {"Au 5d": 0.043}}, "ground_state": {"method": "r²SCAN", "program": "our DFT code", "energy_above_hull_meV_per_atom": 0, "magnetic_order": "none"}, "notes_on_the_results": {"notes": ["Within 1.5 eV of the Fermi level the density of states, per eV and atom and averaged over about 0.1 eV, is highest (0.33) at +0.55 eV. Within 1.5 eV of the Fermi level it is lowest (0.11) at the lower end of that range.", "The rest of the states lies in shells that aren't named, such as most elements' outer s, or in no orbital, as between the atoms. At the Fermi level it is so large that the named shells are a poor description. Most metals' empty p shells aren't projected on, so their neighbours' counts and shares take in part of that weight."]}, "run_times": {"this_property": ["Our DFT code, r²SCAN single point with density of states (12 atoms, 280 k-points, 1,560-point k-mesh for the density of states): 17 s on 16 vCPUs (Intel Xeon)."]}}